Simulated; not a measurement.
{"series": "Thermal ALD on Rh(111) with H2O2", "what_changes": "the metal's precursor", "about": "These values are gathered from the members' own records, and the series may have further members that aren't given here. A pair of members is compared in the methods that have both. The methods disagree on it if two put it in opposite orders, each by more than any stated margin, and it's otherwise too close to tell if one is within that margin. Signs are counted likewise. A percentage is null where the mean size is within the margin. Agreement between methods doesn't show that they're right.", "quantities": [{"quantity": "the lowest temperature at which the film grows, limited or not, in K", "methods_and_checks": ["Our own mean-field simulations of thermal ALD on one face of the film, every 25 °C from 50 to 650 °C, with rate constants from plane-wave DFT: rev-vdW-DF2's structures and vibrations, and each functional's single points. The model has only the film's own surface and buries free carbon only where a quantity says so, so it can miss the decomposition that ends a real window. It assumes that by-products never return, so that an uphill cycle can run, that a dose of Si or B limits itself, and that just one layer of a compound film can react in a cycle, and mixes freely. It also assumes that H and a co-reactant's own species don't crowd the precursor's, though in DFT's layers they do. Many windows rest on that, so a note gives rev-vdW-DF2's value with shared crowding where it differs. Each cycle has its own list of steps, whose choice can change a carbon-bearing precursor's growth hundreds of times, and decide whether there is any. A full layer can jam, since a step's products need their whole size in it, which can give a false lack of growth. Growth counts as the film's where it's near its composition, the precursor doesn't go on depositing with its residues, and no one foreign solid stays favoured, with over one atom a nm² of its foreign elements on the face, through all the doses (in unlimited growth, the precursor's) of the last cycle, or of most of the last ones where they swing. One usually is after some dose, so a real film may be impure. Growth doesn't count as self-limited where a longer dose of the precursor, or of a co-reactant with Al or Zn, was found to raise the deposit steeply, to several layers. All four functionals put every checked deposition from a halide, a carbonyl or RuO4 too far uphill, by about half of its enthalpy's mean size, so a lack of growth, or etching, may be false even where they agree. This model missed our pass mark against published processes (70% of each outcome right, and temperatures within 50 K, better than guessing their median and 75% in order). So did an earlier version, whose cases guided its changes. It ran at its own doses, on flat faces, and is fitted to no case, but wasn't built blind to any. Growth counted, self-limited or not, at any temperature that the paper tried, unless one foreign solid stayed favoured. The figures are rev-vdW-DF2's. Its new cases are too few for a pass. Of 6 processes that grew the metal, it grew it in 3, but all of those are just old cases with one more dose. In 6 that grew an oxide or a nitride, it grew no metal, but nothing else either. For 7 precursors, its temperatures of decomposition were a mean 219 K from the published ones (42% of the absolute temperature; +162 K with its sign), or 120 K (23%; +40 K) if their carbon can become graphite, against 85 K for guessing their median. Many of the published ones are only upper bounds, and one is disputed. On the old cases, which are no test of the changes, it grew the metal in 19 of the 24 that did (RPBE in 4, and rev-vdW-DF2 in 2 if every adsorbate crowds every other), and wrongly in 3 of the 11 that didn't. It was off by 78 K (16%; +58 K) in 18 lowest reported temperatures of growth, against 47 K for guessing, and by 267 K (50%; +255 K) in 8 of decomposition, or 126 K (24%; +37 K) with graphite, against 86 K. Temperatures outside 50 to 650 °C count as those ends, and without graphite 9 of the 15 precursors didn't decompose below 650 °C. Most of the processes that grew the metal burn the ligands of Ru, Rh or Ir, and none confirms the model's growth from a chloride, or of a silicide or an aluminide. The model also missed our pass mark on published processes for Co, Cu, Ni, Pt, W and four nitrides, with no silicide or aluminide among them. They were listed beforehand, but the model was then changed after runs on closely related cycles, and a few weren't calculated. In rev-vdW-DF2 it grew the metal in 13 of 15 that did (7 if every adsorbate crowds every other, and 4 in RPBE), though two of those were only a Cu precursor's own decomposition. The count stayed at 13 until more of nitrogen's steps were added, which made it 14, but that came after these results had been seen, so the gain is no test. It grew the metal in just 2 of 12 more that had been set aside as poorer tests. It grew a conducting nitride in 2 of 10 that did, and only from 450 °C. Of 28 that gave an oxide, another nitride or nothing, it wrongly grew the conductor in 11 (4 with that crowding), and nothing in 14. With O₂ or O₃ as the only co-reactant, all 12 processes of Co, Cu, Ni and W really gave oxides, but it gave the metal in 7. It was off by a mean 122 K (23% of the absolute temperature; +89 K with its sign) in 11 lowest reported temperatures of growth, most of all on the nitrides, against 79 K for guessing their median. In 11 temperatures of decomposition, many only bounds and none on Cu or Ni, it was off by 264 K (51%; +264 K), or 135 K (26%; +84 K) with graphite, against 66 K. Those figures count as 650 °C the 2 that didn't grow below that, and the 7 that didn't decompose (1 with graphite)."], "members": [{"member": "Rh(C2H4)2(acac)", "note": "None up to 923 K in RPBE. With shared crowding, 723 K. The cycles already deposit from 398 K in rev-vdW-DF2 (solid C), 448 K in r²SCAN+rVV10 (solid C) and 398 K in optB88-vdW (solid C), and only the favouring of that solid keeps this from counting. How much of it would form wasn't calculated. At 300 °C rev-vdW-DF2 favours solid C after Rh(C2H4)2(acac), by 1.03 eV an atom; and RhO2 after H2O2, by 0.09 eV an atom. The model keeps such atoms on top, for another dose to remove, so a real film may be less pure, or that solid. The precursor's carbon has no sink in the model's main runs, so any that stays shuts the face, and limits the growth by assumption. A lack of deposition by the precursor alone, or a window's upper end, is therefore no sign that it's stable. In the other limit, if its carbon can also become graphite with no barrier, which may be too easy, the precursor alone first goes on depositing at 150 °C in rev-vdW-DF2.", "rev-vdW-DF2": 473.0, "r²SCAN+rVV10": 523.0, "optB88-vdW": 448.0}, {"member": "Rh(C2H4)2Cp", "note": "None up to 923 K in RPBE. With shared crowding, 723 K. The cycles already deposit from 423 K in rev-vdW-DF2 (solid C), 498 K in r²SCAN+rVV10 (solid C) and 398 K in optB88-vdW (solid C), and only the favouring of that solid keeps this from counting. How much of it would form wasn't calculated. At 300 °C rev-vdW-DF2 favours solid C after Rh(C2H4)2Cp, by 0.68 eV an atom; and RhO2 after H2O2, by 0.09 eV an atom. The model keeps such atoms on top, for another dose to remove, so a real film may be less pure, or that solid. Its outcome depends on steps whose tops weren't found. The precursor's carbon has no sink in the model's main runs, so any that stays shuts the face, and limits the growth by assumption. A lack of deposition by the precursor alone, or a window's upper end, is therefore no sign that it's stable. In the other limit, if its carbon can also become graphite with no barrier, which may be too easy, the precursor alone first goes on depositing at 350 °C in rev-vdW-DF2.", "rev-vdW-DF2": 473.0, "r²SCAN+rVV10": 548.0, "optB88-vdW": 473.0}, {"member": "Rh(CH2CHCH2)(CO)2", "note": "None up to 923 K in RPBE. With shared crowding, none. How much of it would form wasn't calculated. The model keeps such atoms on top, for another dose to remove, so a real film may be less pure, or that solid. Its outcome depends on steps whose tops weren't found. The precursor's carbon has no sink in the model's main runs, so any that stays shuts the face, and limits the growth by assumption. A lack of deposition by the precursor alone, or a window's upper end, is therefore no sign that it's stable.", "rev-vdW-DF2": 473.0, "r²SCAN+rVV10": 523.0, "optB88-vdW": 473.0}, {"member": "Rh(CH2CHCH2)3", "note": "With shared crowding, 723 K. The cycles already deposit from 448 K in rev-vdW-DF2 (solid C), 498 K in r²SCAN+rVV10 (solid C), 448 K in optB88-vdW (solid C) and 498 K in RPBE (solid C), and only the favouring of that solid keeps this from counting. How much of it would form wasn't calculated. At 300 °C rev-vdW-DF2 favours solid C after Rh(CH2CHCH2)3, by 1.15 eV an atom; and RhO2 after H2O2, by 0.09 eV an atom. The model keeps such atoms on top, for another dose to remove, so a real film may be less pure, or that solid. Its outcome depends on steps whose tops weren't found. As the precursor lands, a ligand already lets go of much of its hold on the metal, so its binding includes that, and its first barriers aren't those of the whole molecule. Whether a search finds such a form is partly chance, and can make similar precursors' binding differ by over 2 eV. The precursor's carbon has no sink in the model's main runs, so any that stays shuts the face, and limits the growth by assumption. A lack of deposition by the precursor alone, or a window's upper end, is therefore no sign that it's stable.", "rev-vdW-DF2": 473.0, "r²SCAN+rVV10": 523.0, "optB88-vdW": 473.0, "RPBE": 548.0}, {"member": "Rh(CH2CHCHCH2)Cp", "note": "With shared crowding, 698 K. The cycles already deposit from 398 K in rev-vdW-DF2 (solid C), 473 K in r²SCAN+rVV10 (solid C), 398 K in optB88-vdW (solid C) and 498 K in RPBE (solid C), and only the favouring of that solid keeps this from counting. How much of it would form wasn't calculated. At 300 °C rev-vdW-DF2 favours solid C after Rh(CH2CHCHCH2)Cp, by 0.91 eV an atom; and RhO2 after H2O2, by 0.09 eV an atom. The model keeps such atoms on top, for another dose to remove, so a real film may be less pure, or that solid. Its outcome depends on steps whose tops weren't found. As the precursor lands, a ligand already lets go of much of its hold on the metal, so its binding includes that, and its first barriers aren't those of the whole molecule. Whether a search finds such a form is partly chance, and can make similar precursors' binding differ by over 2 eV. The precursor's carbon has no sink in the model's main runs, so any that stays shuts the face, and limits the growth by assumption. A lack of deposition by the precursor alone, or a window's upper end, is therefore no sign that it's stable. In the other limit, if its carbon can also become graphite with no barrier, which may be too easy, the precursor alone first goes on depositing at 450 °C in rev-vdW-DF2.", "rev-vdW-DF2": 473.0, "r²SCAN+rVV10": 523.0, "optB88-vdW": 498.0, "RPBE": 573.0}, {"member": "Rh(EtCp)(CO)2", "note": "None up to 923 K in RPBE. With shared crowding, 698 K. The cycles already deposit from 473 K in rev-vdW-DF2 (solid C), 523 K in r²SCAN+rVV10 (solid C), 448 K in optB88-vdW (solid C) and 348 K in RPBE (solid C), and only the favouring of that solid keeps this from counting. How much of it would form wasn't calculated. At 325 °C rev-vdW-DF2 favours solid C after Rh(EtCp)(CO)2, by 0.84 eV an atom; and RhO2 after H2O2, by 0.10 eV an atom. The model keeps such atoms on top, for another dose to remove, so a real film may be less pure, or that solid. The precursor's carbon has no sink in the model's main runs, so any that stays shuts the face, and limits the growth by assumption. A lack of deposition by the precursor alone, or a window's upper end, is therefore no sign that it's stable. In the other limit, if its carbon can also become graphite with no barrier, which may be too easy, the precursor alone first goes on depositing at 325 °C in rev-vdW-DF2. Such swings need the model's uniform layer, and may not be real.", "rev-vdW-DF2": 498.0, "r²SCAN+rVV10": 548.0, "optB88-vdW": 498.0}, {"member": "Rh(EtCp)(chd)", "note": "None up to 923 K in RPBE. With shared crowding, 723 K. The cycles already deposit from 448 K in rev-vdW-DF2 (solid C), 523 K in r²SCAN+rVV10 (solid C) and 423 K in optB88-vdW (solid C), and only the favouring of that solid keeps this from counting. How much of it would form wasn't calculated. At 300 °C rev-vdW-DF2 favours solid C after Rh(EtCp)(chd), by 0.72 eV an atom; and RhO2 after H2O2, by 0.09 eV an atom. The model keeps such atoms on top, for another dose to remove, so a real film may be less pure, or that solid. Its outcome depends on steps whose tops weren't found. The precursor's carbon has no sink in the model's main runs, so any that stays shuts the face, and limits the growth by assumption. A lack of deposition by the precursor alone, or a window's upper end, is therefore no sign that it's stable. In the other limit, if its carbon can also become graphite with no barrier, which may be too easy, the precursor alone first goes on depositing at 325 °C in rev-vdW-DF2.", "rev-vdW-DF2": 473.0, "r²SCAN+rVV10": 548.0, "optB88-vdW": 473.0}, {"member": "Rh(EtCp)(cod)", "note": "None up to 923 K in RPBE. With shared crowding, 723 K. The cycles already deposit from 448 K in rev-vdW-DF2 (solid C), 523 K in r²SCAN+rVV10 (solid C) and 473 K in optB88-vdW (solid C), and only the favouring of that solid keeps this from counting. How much of it would form wasn't calculated. At 325 °C rev-vdW-DF2 favours solid C after Rh(EtCp)(cod), by 0.75 eV an atom; and RhO2 after H2O2, by 0.10 eV an atom. The model keeps such atoms on top, for another dose to remove, so a real film may be less pure, or that solid. The precursor's carbon has no sink in the model's main runs, so any that stays shuts the face, and limits the growth by assumption. A lack of deposition by the precursor alone, or a window's upper end, is therefore no sign that it's stable. In the other limit, if its carbon can also become graphite with no barrier, which may be too easy, the precursor alone first goes on depositing at 325 °C in rev-vdW-DF2. Such swings need the model's uniform layer, and may not be real.", "rev-vdW-DF2": 498.0, "r²SCAN+rVV10": 548.0, "optB88-vdW": 498.0}, {"member": "Rh(Me-amd)(CO)2", "note": "With shared crowding, none. The cycles already deposit from 423 K in rev-vdW-DF2 (solid C), 473 K in r²SCAN+rVV10 (solid C) and 423 K in optB88-vdW (solid C), and only the favouring of that solid keeps this from counting. How much of it would form wasn't calculated. The model keeps such atoms on top, for another dose to remove, so a real film may be less pure, or that solid. Its outcome depends on steps whose tops weren't found. At 300 to 350 °C in RPBE the deposit rises in step with the precursor's dose, though the precursor alone deposits almost nothing. That run has only the shared steps, and may crowd the precursor's own O, N or Si differently, so either result may be false. The precursor's carbon has no sink in the model's main runs, so any that stays shuts the face, and limits the growth by assumption. A lack of deposition by the precursor alone, or a window's upper end, is therefore no sign that it's stable. In the other limit, if its carbon can also become graphite with no barrier, which may be too easy, the precursor alone first goes on depositing at 275 °C in rev-vdW-DF2. Only thresholds tell the two apart, so it may still rise in step with the dose.", "rev-vdW-DF2": 473.0, "r²SCAN+rVV10": 498.0, "optB88-vdW": 473.0, "RPBE": 348.0}, {"member": "Rh(MeCp)(chd)", "note": "None up to 923 K in RPBE. With shared crowding, 723 K. The cycles already deposit from 423 K in rev-vdW-DF2 (solid C), 523 K in r²SCAN+rVV10 (solid C) and 448 K in optB88-vdW (solid C), and only the favouring of that solid keeps this from counting. How much of it would form wasn't calculated. At 325 °C rev-vdW-DF2 favours solid C after Rh(MeCp)(chd), by 0.77 eV an atom; and RhO2 after H2O2, by 0.10 eV an atom. The model keeps such atoms on top, for another dose to remove, so a real film may be less pure, or that solid. The precursor's carbon has no sink in the model's main runs, so any that stays shuts the face, and limits the growth by assumption. A lack of deposition by the precursor alone, or a window's upper end, is therefore no sign that it's stable. In the other limit, if its carbon can also become graphite with no barrier, which may be too easy, the precursor alone first goes on depositing at 375 °C in rev-vdW-DF2. Such swings need the model's uniform layer, and may not be real.", "rev-vdW-DF2": 498.0, "r²SCAN+rVV10": 548.0, "optB88-vdW": 498.0}, {"member": "Rh(acac)(CO)2", "note": "With shared crowding, none. The cycles already deposit from 398 K in rev-vdW-DF2 (solid C), 448 K in r²SCAN+rVV10 (solid C), 398 K in optB88-vdW (solid C) and 498 K in RPBE (solid C), and only the favouring of that solid keeps this from counting. How much of it would form wasn't calculated. The model keeps such atoms on top, for another dose to remove, so a real film may be less pure, or that solid. The precursor's carbon has no sink in the model's main runs, so any that stays shuts the face, and limits the growth by assumption. A lack of deposition by the precursor alone, or a window's upper end, is therefore no sign that it's stable. In the other limit, if its carbon can also become graphite with no barrier, which may be too easy, the precursor alone first goes on depositing at 150 °C in rev-vdW-DF2. Near or below the simulated amounts of CHC*, DFT's layers rebuild the face or react, so their saturation is unsure, and a real face may go on reacting.", "rev-vdW-DF2": 473.0, "r²SCAN+rVV10": 523.0, "optB88-vdW": 448.0, "RPBE": 548.0}, {"member": "Rh(acac)(cod)", "note": "None up to 923 K in RPBE. With shared crowding, 723 K. The cycles already deposit from 448 K in rev-vdW-DF2 (solid C) and 523 K in r²SCAN+rVV10 (solid C), and only the favouring of that solid keeps this from counting. How much of it would form wasn't calculated. At 325 °C rev-vdW-DF2 favours solid C after Rh(acac)(cod), by 0.85 eV an atom; and RhO2 after H2O2, by 0.10 eV an atom. The model keeps such atoms on top, for another dose to remove, so a real film may be less pure, or that solid. The precursor's carbon has no sink in the model's main runs, so any that stays shuts the face, and limits the growth by assumption. A lack of deposition by the precursor alone, or a window's upper end, is therefore no sign that it's stable. In the other limit, if its carbon can also become graphite with no barrier, which may be too easy, the precursor alone first goes on depositing at 375 °C in rev-vdW-DF2. Such swings need the model's uniform layer, and may not be real.", "rev-vdW-DF2": 498.0, "r²SCAN+rVV10": 548.0, "optB88-vdW": 473.0}, {"member": "Rh(acac)3", "note": "None up to 923 K in RPBE. With shared crowding, none. The cycles already deposit from 423 K in rev-vdW-DF2 (solid C), 473 K in r²SCAN+rVV10 (solid C) and 423 K in optB88-vdW (solid C), and only the favouring of that solid keeps this from counting. How much of it would form wasn't calculated. At 300 °C rev-vdW-DF2 favours solid C after Rh(acac)3, by 0.92 eV an atom; and RhO2 after H2O2, by 0.09 eV an atom. The model keeps such atoms on top, for another dose to remove, so a real film may be less pure, or that solid. The precursor's carbon has no sink in the model's main runs, so any that stays shuts the face, and limits the growth by assumption. A lack of deposition by the precursor alone, or a window's upper end, is therefore no sign that it's stable.", "rev-vdW-DF2": 473.0, "r²SCAN+rVV10": 523.0, "optB88-vdW": 448.0}, {"member": "Rh(cod)Cp", "note": "None up to 923 K in RPBE. With shared crowding, 723 K. The cycles already deposit from 448 K in rev-vdW-DF2 (solid C), 498 K in r²SCAN+rVV10 (solid C) and 473 K in optB88-vdW (solid C), and only the favouring of that solid keeps this from counting. How much of it would form wasn't calculated. At 325 °C rev-vdW-DF2 favours solid C after Rh(cod)Cp, by 0.73 eV an atom; and RhO2 after H2O2, by 0.10 eV an atom. The model keeps such atoms on top, for another dose to remove, so a real film may be less pure, or that solid. Its outcome depends on steps whose tops weren't found. The precursor's carbon has no sink in the model's main runs, so any that stays shuts the face, and limits the growth by assumption. A lack of deposition by the precursor alone, or a window's upper end, is therefore no sign that it's stable. In the other limit, if its carbon can also become graphite with no barrier, which may be too easy, the precursor alone first goes on depositing at 375 °C in rev-vdW-DF2. Such swings need the model's uniform layer, and may not be real.", "rev-vdW-DF2": 498.0, "r²SCAN+rVV10": 548.0, "optB88-vdW": 498.0}, {"member": "Rh(hfac)(CO)2", "note": "With shared crowding, 723 K. The cycles already deposit from 473 K in rev-vdW-DF2 (solid C), 423 K in r²SCAN+rVV10 (solid C) and 498 K in RPBE (solid C), and only the favouring of that solid keeps this from counting. How much of it would form wasn't calculated. At 325 °C rev-vdW-DF2 favours solid C after Rh(hfac)(CO)2, by 0.30 eV an atom; and RhO2 after H2O2, by 0.10 eV an atom. The model keeps such atoms on top, for another dose to remove, so a real film may be less pure, or that solid. Its outcome depends on steps whose tops weren't found. The precursor's carbon has no sink in the model's main runs, so any that stays shuts the face, and limits the growth by assumption. A lack of deposition by the precursor alone, or a window's upper end, is therefore no sign that it's stable. In the other limit, if its carbon can also become graphite with no barrier, which may be too easy, the precursor alone still stops up to 650 °C in rev-vdW-DF2. Other residues, or fragments that don't reach bare C, can still shut the face, so that is no sign of stability either. ", "rev-vdW-DF2": 523.0, "r²SCAN+rVV10": 523.0, "optB88-vdW": 598.0, "RPBE": 523.0}, {"member": "RhCp(CO)2", "note": "Perhaps lower in rev-vdW-DF2. With shared crowding, 698 K. The cycles already deposit from 348 K in r²SCAN+rVV10 (solid Rh2O3), 398 K in optB88-vdW (solid C) and 473 K in RPBE (solid C), and only the favouring of that solid keeps this from counting. How much of it would form wasn't calculated. At 300 °C rev-vdW-DF2 favours solid C after RhCp(CO)2, by 0.87 eV an atom; and RhO2 after H2O2, by 0.09 eV an atom. The model keeps such atoms on top, for another dose to remove, so a real film may be less pure, or that solid. Its outcome depends on steps whose tops weren't found. The precursor's carbon has no sink in the model's main runs, so any that stays shuts the face, and limits the growth by assumption. A lack of deposition by the precursor alone, or a window's upper end, is therefore no sign that it's stable. In the other limit, if its carbon can also become graphite with no barrier, which may be too easy, the precursor alone first goes on depositing at 400 °C in rev-vdW-DF2.", "rev-vdW-DF2": 323.0, "r²SCAN+rVV10": 548.0, "optB88-vdW": 473.0, "RPBE": 573.0}, {"member": "RhH(CO)4", "note": "Perhaps lower in rev-vdW-DF2, r²SCAN+rVV10, optB88-vdW and RPBE. At 75 °C rev-vdW-DF2 favours solid RhO2 after H2O2, by 0.10 eV an atom. The model keeps such atoms on top, for another dose to remove, so a real film may be less pure, or that solid. The precursor's carbon has no sink in the model's main runs, so any that stays shuts the face, and limits the growth by assumption. A lack of deposition by the precursor alone, or a window's upper end, is therefore no sign that it's stable. In the other limit, if its carbon can also become graphite with no barrier, which may be too easy, the precursor alone first goes on depositing at 75 °C in rev-vdW-DF2.", "rev-vdW-DF2": 323.0, "r²SCAN+rVV10": 323.0, "optB88-vdW": 323.0, "RPBE": 323.0}, {"member": "RhH(PF3)4", "note": "None up to 923 K in RPBE. Perhaps lower in r²SCAN+rVV10. With shared crowding, none. The cycles already deposit from 348 K in rev-vdW-DF2 (solid RhO2) and 323 K in optB88-vdW (solid RhO2), and only the favouring of that solid keeps this from counting. How much of it would form wasn't calculated. Growth counts as self-limited at 275 to 300 °C in r²SCAN+rVV10, though it's unlimited at a lower temperature. Only thresholds tell the two apart, so it may still rise in step with the dose. At 275 to 300 °C in r²SCAN+rVV10 the cycles don't settle, but swing, and their mean is given. Such swings need the model's uniform layer, and may not be real.", "r²SCAN+rVV10": 323.0}, {"member": "[RhCl(CO)2]2", "note": "With shared crowding, 523 K. The model keeps such atoms on top, for another dose to remove, so a real film may be less pure, or that solid. The precursor's carbon has no sink in the model's main runs, so any that stays shuts the face, and limits the growth by assumption. A lack of deposition by the precursor alone, or a window's upper end, is therefore no sign that it's stable. RhCl3 (which is assumed to be as volatile as RhI3) leaves as fast as its vapour pressure in the model allows at 475 to 650 °C in rev-vdW-DF2; 550 to 650 °C in r²SCAN+rVV10; 525 to 650 °C in optB88-vdW. That rate is an upper bound, and the pressure can be several powers of ten off, so any etching, onset or end of growth there is unsure.", "rev-vdW-DF2": 398.0, "r²SCAN+rVV10": 423.0, "optB88-vdW": 448.0, "RPBE": 423.0}, {"member": "[RhCl(PF3)2]2", "note": "The cycles already deposit from 698 K in rev-vdW-DF2 (solid RhO2) and 698 K in optB88-vdW (solid RhO2), and only the favouring of that solid keeps this from counting. How much of it would form wasn't calculated. RhCl3 (which is assumed to be as volatile as RhI3) leaves as fast as its vapour pressure in the model allows at 550 to 625 °C in r²SCAN+rVV10; 525 °C in optB88-vdW. That rate is an upper bound, and the pressure can be several powers of ten off, so any etching, onset or end of growth there is unsure. Such swings need the model's uniform layer, and may not be real.", "rev-vdW-DF2": 748.0, "r²SCAN+rVV10": 423.0, "optB88-vdW": 798.0, "RPBE": 698.0}]}, {"quantity": "the lowest temperature at which the precursor by itself goes on depositing its metal, or a carbide, nitride, oxide or phosphide of it, in K", "methods_and_checks": ["Our own mean-field simulations of thermal ALD on one face of the film, every 25 °C from 50 to 650 °C, with rate constants from plane-wave DFT: rev-vdW-DF2's structures and vibrations, and each functional's single points. The model has only the film's own surface and buries free carbon only where a quantity says so, so it can miss the decomposition that ends a real window. It assumes that by-products never return, so that an uphill cycle can run, that a dose of Si or B limits itself, and that just one layer of a compound film can react in a cycle, and mixes freely. It also assumes that H and a co-reactant's own species don't crowd the precursor's, though in DFT's layers they do. Many windows rest on that, so a note gives rev-vdW-DF2's value with shared crowding where it differs. Each cycle has its own list of steps, whose choice can change a carbon-bearing precursor's growth hundreds of times, and decide whether there is any. A full layer can jam, since a step's products need their whole size in it, which can give a false lack of growth. Growth counts as the film's where it's near its composition, the precursor doesn't go on depositing with its residues, and no one foreign solid stays favoured, with over one atom a nm² of its foreign elements on the face, through all the doses (in unlimited growth, the precursor's) of the last cycle, or of most of the last ones where they swing. One usually is after some dose, so a real film may be impure. Growth doesn't count as self-limited where a longer dose of the precursor, or of a co-reactant with Al or Zn, was found to raise the deposit steeply, to several layers. All four functionals put every checked deposition from a halide, a carbonyl or RuO4 too far uphill, by about half of its enthalpy's mean size, so a lack of growth, or etching, may be false even where they agree. This model missed our pass mark against published processes (70% of each outcome right, and temperatures within 50 K, better than guessing their median and 75% in order). So did an earlier version, whose cases guided its changes. It ran at its own doses, on flat faces, and is fitted to no case, but wasn't built blind to any. Growth counted, self-limited or not, at any temperature that the paper tried, unless one foreign solid stayed favoured. The figures are rev-vdW-DF2's. Its new cases are too few for a pass. Of 6 processes that grew the metal, it grew it in 3, but all of those are just old cases with one more dose. In 6 that grew an oxide or a nitride, it grew no metal, but nothing else either. For 7 precursors, its temperatures of decomposition were a mean 219 K from the published ones (42% of the absolute temperature; +162 K with its sign), or 120 K (23%; +40 K) if their carbon can become graphite, against 85 K for guessing their median. Many of the published ones are only upper bounds, and one is disputed. On the old cases, which are no test of the changes, it grew the metal in 19 of the 24 that did (RPBE in 4, and rev-vdW-DF2 in 2 if every adsorbate crowds every other), and wrongly in 3 of the 11 that didn't. It was off by 78 K (16%; +58 K) in 18 lowest reported temperatures of growth, against 47 K for guessing, and by 267 K (50%; +255 K) in 8 of decomposition, or 126 K (24%; +37 K) with graphite, against 86 K. Temperatures outside 50 to 650 °C count as those ends, and without graphite 9 of the 15 precursors didn't decompose below 650 °C. Most of the processes that grew the metal burn the ligands of Ru, Rh or Ir, and none confirms the model's growth from a chloride, or of a silicide or an aluminide. The model also missed our pass mark on published processes for Co, Cu, Ni, Pt, W and four nitrides, with no silicide or aluminide among them. They were listed beforehand, but the model was then changed after runs on closely related cycles, and a few weren't calculated. In rev-vdW-DF2 it grew the metal in 13 of 15 that did (7 if every adsorbate crowds every other, and 4 in RPBE), though two of those were only a Cu precursor's own decomposition. The count stayed at 13 until more of nitrogen's steps were added, which made it 14, but that came after these results had been seen, so the gain is no test. It grew the metal in just 2 of 12 more that had been set aside as poorer tests. It grew a conducting nitride in 2 of 10 that did, and only from 450 °C. Of 28 that gave an oxide, another nitride or nothing, it wrongly grew the conductor in 11 (4 with that crowding), and nothing in 14. With O₂ or O₃ as the only co-reactant, all 12 processes of Co, Cu, Ni and W really gave oxides, but it gave the metal in 7. It was off by a mean 122 K (23% of the absolute temperature; +89 K with its sign) in 11 lowest reported temperatures of growth, most of all on the nitrides, against 79 K for guessing their median. In 11 temperatures of decomposition, many only bounds and none on Cu or Ni, it was off by 264 K (51%; +264 K), or 135 K (26%; +84 K) with graphite, against 66 K. Those figures count as 650 °C the 2 that didn't grow below that, and the 7 that didn't decompose (1 with graphite)."], "members": [{"member": "Rh(C2H4)2(acac)", "note": "No temperature can be given in rev-vdW-DF2, r²SCAN+rVV10, optB88-vdW and RPBE. The precursor's carbon has no sink in the model's main runs, so any that stays shuts the face, and limits the growth by assumption. A lack of deposition by the precursor alone, or a window's upper end, is therefore no sign that it's stable. In the other limit, if its carbon can also become graphite with no barrier, which may be too easy, the precursor alone first goes on depositing at 150 °C in rev-vdW-DF2."}, {"member": "Rh(C2H4)2Cp", "note": "No temperature can be given in rev-vdW-DF2, r²SCAN+rVV10, optB88-vdW and RPBE. Its outcome depends on steps whose tops weren't found. The precursor's carbon has no sink in the model's main runs, so any that stays shuts the face, and limits the growth by assumption. A lack of deposition by the precursor alone, or a window's upper end, is therefore no sign that it's stable. In the other limit, if its carbon can also become graphite with no barrier, which may be too easy, the precursor alone first goes on depositing at 350 °C in rev-vdW-DF2."}, {"member": "Rh(CH2CHCH2)(CO)2", "note": "With shared crowding, 473 K. Its outcome depends on steps whose tops weren't found. The precursor's carbon has no sink in the model's main runs, so any that stays shuts the face, and limits the growth by assumption. A lack of deposition by the precursor alone, or a window's upper end, is therefore no sign that it's stable.", "rev-vdW-DF2": 498.0, "r²SCAN+rVV10": 498.0, "optB88-vdW": 473.0, "RPBE": 473.0}, {"member": "Rh(CH2CHCH2)3", "note": "No temperature can be given in RPBE. With shared crowding, 698 K. Its outcome depends on steps whose tops weren't found. As the precursor lands, a ligand already lets go of much of its hold on the metal, so its binding includes that, and its first barriers aren't those of the whole molecule. Whether a search finds such a form is partly chance, and can make similar precursors' binding differ by over 2 eV. The precursor's carbon has no sink in the model's main runs, so any that stays shuts the face, and limits the growth by assumption. A lack of deposition by the precursor alone, or a window's upper end, is therefore no sign that it's stable.", "rev-vdW-DF2": 673.0, "r²SCAN+rVV10": 698.0, "optB88-vdW": 573.0}, {"member": "Rh(CH2CHCHCH2)Cp", "note": "No temperature can be given in RPBE. Its outcome depends on steps whose tops weren't found. As the precursor lands, a ligand already lets go of much of its hold on the metal, so its binding includes that, and its first barriers aren't those of the whole molecule. Whether a search finds such a form is partly chance, and can make similar precursors' binding differ by over 2 eV. The precursor's carbon has no sink in the model's main runs, so any that stays shuts the face, and limits the growth by assumption. A lack of deposition by the precursor alone, or a window's upper end, is therefore no sign that it's stable. In the other limit, if its carbon can also become graphite with no barrier, which may be too easy, the precursor alone first goes on depositing at 450 °C in rev-vdW-DF2.", "rev-vdW-DF2": 823.0, "r²SCAN+rVV10": 848.0, "optB88-vdW": 798.0}, {"member": "Rh(EtCp)(CO)2", "note": "With shared crowding, 673 K. The precursor's carbon has no sink in the model's main runs, so any that stays shuts the face, and limits the growth by assumption. A lack of deposition by the precursor alone, or a window's upper end, is therefore no sign that it's stable. In the other limit, if its carbon can also become graphite with no barrier, which may be too easy, the precursor alone first goes on depositing at 325 °C in rev-vdW-DF2.", "rev-vdW-DF2": 773.0, "r²SCAN+rVV10": 823.0, "optB88-vdW": 673.0, "RPBE": 348.0}, {"member": "Rh(EtCp)(chd)", "note": "No temperature can be given in rev-vdW-DF2, r²SCAN+rVV10, optB88-vdW and RPBE. Its outcome depends on steps whose tops weren't found. The precursor's carbon has no sink in the model's main runs, so any that stays shuts the face, and limits the growth by assumption. A lack of deposition by the precursor alone, or a window's upper end, is therefore no sign that it's stable. In the other limit, if its carbon can also become graphite with no barrier, which may be too easy, the precursor alone first goes on depositing at 325 °C in rev-vdW-DF2."}, {"member": "Rh(EtCp)(cod)", "note": "No temperature can be given in rev-vdW-DF2, r²SCAN+rVV10, optB88-vdW and RPBE. The precursor's carbon has no sink in the model's main runs, so any that stays shuts the face, and limits the growth by assumption. A lack of deposition by the precursor alone, or a window's upper end, is therefore no sign that it's stable. In the other limit, if its carbon can also become graphite with no barrier, which may be too easy, the precursor alone first goes on depositing at 325 °C in rev-vdW-DF2."}, {"member": "Rh(Me-amd)(CO)2", "note": "Its outcome depends on steps whose tops weren't found. At 300 to 350 °C in RPBE the deposit rises in step with the precursor's dose, though the precursor alone deposits almost nothing. That run has only the shared steps, and may crowd the precursor's own O, N or Si differently, so either result may be false. The precursor's carbon has no sink in the model's main runs, so any that stays shuts the face, and limits the growth by assumption. A lack of deposition by the precursor alone, or a window's upper end, is therefore no sign that it's stable. In the other limit, if its carbon can also become graphite with no barrier, which may be too easy, the precursor alone first goes on depositing at 275 °C in rev-vdW-DF2.", "rev-vdW-DF2": 548.0, "r²SCAN+rVV10": 573.0, "optB88-vdW": 548.0}, {"member": "Rh(MeCp)(chd)", "note": "No temperature can be given in rev-vdW-DF2, r²SCAN+rVV10 and RPBE. The precursor's carbon has no sink in the model's main runs, so any that stays shuts the face, and limits the growth by assumption. A lack of deposition by the precursor alone, or a window's upper end, is therefore no sign that it's stable. In the other limit, if its carbon can also become graphite with no barrier, which may be too easy, the precursor alone first goes on depositing at 375 °C in rev-vdW-DF2.", "optB88-vdW": 848.0}, {"member": "Rh(acac)(CO)2", "note": "No temperature can be given in RPBE. The precursor's carbon has no sink in the model's main runs, so any that stays shuts the face, and limits the growth by assumption. A lack of deposition by the precursor alone, or a window's upper end, is therefore no sign that it's stable. In the other limit, if its carbon can also become graphite with no barrier, which may be too easy, the precursor alone first goes on depositing at 150 °C in rev-vdW-DF2. Near or below the simulated amounts of CHC*, DFT's layers rebuild the face or react, so their saturation is unsure, and a real face may go on reacting.", "rev-vdW-DF2": 523.0, "r²SCAN+rVV10": 548.0, "optB88-vdW": 473.0}, {"member": "Rh(acac)(cod)", "note": "No temperature can be given in rev-vdW-DF2, r²SCAN+rVV10, optB88-vdW and RPBE. The precursor's carbon has no sink in the model's main runs, so any that stays shuts the face, and limits the growth by assumption. A lack of deposition by the precursor alone, or a window's upper end, is therefore no sign that it's stable. In the other limit, if its carbon can also become graphite with no barrier, which may be too easy, the precursor alone first goes on depositing at 375 °C in rev-vdW-DF2."}, {"member": "Rh(acac)3", "note": "No temperature can be given in rev-vdW-DF2, r²SCAN+rVV10, optB88-vdW and RPBE. The precursor's carbon has no sink in the model's main runs, so any that stays shuts the face, and limits the growth by assumption. A lack of deposition by the precursor alone, or a window's upper end, is therefore no sign that it's stable."}, {"member": "Rh(cod)Cp", "note": "No temperature can be given in rev-vdW-DF2, r²SCAN+rVV10, optB88-vdW and RPBE. Its outcome depends on steps whose tops weren't found. The precursor's carbon has no sink in the model's main runs, so any that stays shuts the face, and limits the growth by assumption. A lack of deposition by the precursor alone, or a window's upper end, is therefore no sign that it's stable. In the other limit, if its carbon can also become graphite with no barrier, which may be too easy, the precursor alone first goes on depositing at 375 °C in rev-vdW-DF2."}, {"member": "Rh(hfac)(CO)2", "note": "No temperature can be given in rev-vdW-DF2, r²SCAN+rVV10, optB88-vdW and RPBE. Its outcome depends on steps whose tops weren't found. The precursor's carbon has no sink in the model's main runs, so any that stays shuts the face, and limits the growth by assumption. A lack of deposition by the precursor alone, or a window's upper end, is therefore no sign that it's stable. In the other limit, if its carbon can also become graphite with no barrier, which may be too easy, the precursor alone still stops up to 650 °C in rev-vdW-DF2. Other residues, or fragments that don't reach bare C, can still shut the face, so that is no sign of stability either."}, {"member": "RhCp(CO)2", "note": "No temperature can be given in rev-vdW-DF2, r²SCAN+rVV10, optB88-vdW and RPBE. Its outcome depends on steps whose tops weren't found. The precursor's carbon has no sink in the model's main runs, so any that stays shuts the face, and limits the growth by assumption. A lack of deposition by the precursor alone, or a window's upper end, is therefore no sign that it's stable. In the other limit, if its carbon can also become graphite with no barrier, which may be too easy, the precursor alone first goes on depositing at 400 °C in rev-vdW-DF2."}, {"member": "RhH(CO)4", "note": "Perhaps lower in optB88-vdW and RPBE. The precursor's carbon has no sink in the model's main runs, so any that stays shuts the face, and limits the growth by assumption. A lack of deposition by the precursor alone, or a window's upper end, is therefore no sign that it's stable. In the other limit, if its carbon can also become graphite with no barrier, which may be too easy, the precursor alone first goes on depositing at 75 °C in rev-vdW-DF2.", "rev-vdW-DF2": 348.0, "optB88-vdW": 323.0, "RPBE": 323.0}, {"member": "RhH(PF3)4", "note": "None up to 923 K in RPBE. Perhaps lower in rev-vdW-DF2, r²SCAN+rVV10 and optB88-vdW.", "rev-vdW-DF2": 323.0, "r²SCAN+rVV10": 323.0, "optB88-vdW": 323.0}, {"member": "[RhCl(CO)2]2", "note": "The precursor's carbon has no sink in the model's main runs, so any that stays shuts the face, and limits the growth by assumption. A lack of deposition by the precursor alone, or a window's upper end, is therefore no sign that it's stable. RhCl3 (which is assumed to be as volatile as RhI3) leaves as fast as its vapour pressure in the model allows at 475 to 650 °C in rev-vdW-DF2; 550 to 650 °C in r²SCAN+rVV10; 525 to 650 °C in optB88-vdW. That rate is an upper bound, and the pressure can be several powers of ten off, so any etching, onset or end of growth there is unsure.", "rev-vdW-DF2": 523.0, "r²SCAN+rVV10": 573.0, "optB88-vdW": 523.0, "RPBE": 423.0}, {"member": "[RhCl(PF3)2]2", "note": "RhCl3 (which is assumed to be as volatile as RhI3) leaves as fast as its vapour pressure in the model allows at 550 to 625 °C in r²SCAN+rVV10; 525 °C in optB88-vdW. That rate is an upper bound, and the pressure can be several powers of ten off, so any etching, onset or end of growth there is unsure.", "rev-vdW-DF2": 648.0, "r²SCAN+rVV10": 698.0, "optB88-vdW": 623.0, "RPBE": 548.0}]}, {"quantity": "the lowest temperature at which one dose of the precursor by itself leaves a C atom a nm² in broken ligands, in K", "methods_and_checks": ["Our own mean-field simulations of thermal ALD on one face of the film, every 25 °C from 50 to 650 °C, with rate constants from plane-wave DFT: rev-vdW-DF2's structures and vibrations, and each functional's single points. The model has only the film's own surface and buries free carbon only where a quantity says so, so it can miss the decomposition that ends a real window. It assumes that by-products never return, so that an uphill cycle can run, that a dose of Si or B limits itself, and that just one layer of a compound film can react in a cycle, and mixes freely. It also assumes that H and a co-reactant's own species don't crowd the precursor's, though in DFT's layers they do. Many windows rest on that, so a note gives rev-vdW-DF2's value with shared crowding where it differs. Each cycle has its own list of steps, whose choice can change a carbon-bearing precursor's growth hundreds of times, and decide whether there is any. A full layer can jam, since a step's products need their whole size in it, which can give a false lack of growth. Growth counts as the film's where it's near its composition, the precursor doesn't go on depositing with its residues, and no one foreign solid stays favoured, with over one atom a nm² of its foreign elements on the face, through all the doses (in unlimited growth, the precursor's) of the last cycle, or of most of the last ones where they swing. One usually is after some dose, so a real film may be impure. Growth doesn't count as self-limited where a longer dose of the precursor, or of a co-reactant with Al or Zn, was found to raise the deposit steeply, to several layers. All four functionals put every checked deposition from a halide, a carbonyl or RuO4 too far uphill, by about half of its enthalpy's mean size, so a lack of growth, or etching, may be false even where they agree. This model missed our pass mark against published processes (70% of each outcome right, and temperatures within 50 K, better than guessing their median and 75% in order). So did an earlier version, whose cases guided its changes. It ran at its own doses, on flat faces, and is fitted to no case, but wasn't built blind to any. Growth counted, self-limited or not, at any temperature that the paper tried, unless one foreign solid stayed favoured. The figures are rev-vdW-DF2's. Its new cases are too few for a pass. Of 6 processes that grew the metal, it grew it in 3, but all of those are just old cases with one more dose. In 6 that grew an oxide or a nitride, it grew no metal, but nothing else either. For 7 precursors, its temperatures of decomposition were a mean 219 K from the published ones (42% of the absolute temperature; +162 K with its sign), or 120 K (23%; +40 K) if their carbon can become graphite, against 85 K for guessing their median. Many of the published ones are only upper bounds, and one is disputed. On the old cases, which are no test of the changes, it grew the metal in 19 of the 24 that did (RPBE in 4, and rev-vdW-DF2 in 2 if every adsorbate crowds every other), and wrongly in 3 of the 11 that didn't. It was off by 78 K (16%; +58 K) in 18 lowest reported temperatures of growth, against 47 K for guessing, and by 267 K (50%; +255 K) in 8 of decomposition, or 126 K (24%; +37 K) with graphite, against 86 K. Temperatures outside 50 to 650 °C count as those ends, and without graphite 9 of the 15 precursors didn't decompose below 650 °C. Most of the processes that grew the metal burn the ligands of Ru, Rh or Ir, and none confirms the model's growth from a chloride, or of a silicide or an aluminide. The model also missed our pass mark on published processes for Co, Cu, Ni, Pt, W and four nitrides, with no silicide or aluminide among them. They were listed beforehand, but the model was then changed after runs on closely related cycles, and a few weren't calculated. In rev-vdW-DF2 it grew the metal in 13 of 15 that did (7 if every adsorbate crowds every other, and 4 in RPBE), though two of those were only a Cu precursor's own decomposition. The count stayed at 13 until more of nitrogen's steps were added, which made it 14, but that came after these results had been seen, so the gain is no test. It grew the metal in just 2 of 12 more that had been set aside as poorer tests. It grew a conducting nitride in 2 of 10 that did, and only from 450 °C. Of 28 that gave an oxide, another nitride or nothing, it wrongly grew the conductor in 11 (4 with that crowding), and nothing in 14. With O₂ or O₃ as the only co-reactant, all 12 processes of Co, Cu, Ni and W really gave oxides, but it gave the metal in 7. It was off by a mean 122 K (23% of the absolute temperature; +89 K with its sign) in 11 lowest reported temperatures of growth, most of all on the nitrides, against 79 K for guessing their median. In 11 temperatures of decomposition, many only bounds and none on Cu or Ni, it was off by 264 K (51%; +264 K), or 135 K (26%; +84 K) with graphite, against 66 K. Those figures count as 650 °C the 2 that didn't grow below that, and the 7 that didn't decompose (1 with graphite)."], "members": [{"member": "Rh(C2H4)2(acac)", "note": "None up to 923 K in RPBE. Perhaps lower in rev-vdW-DF2, r²SCAN+rVV10 and optB88-vdW. The precursor's carbon has no sink in the model's main runs, so any that stays shuts the face, and limits the growth by assumption. A lack of deposition by the precursor alone, or a window's upper end, is therefore no sign that it's stable. In the other limit, if its carbon can also become graphite with no barrier, which may be too easy, the precursor alone first goes on depositing at 150 °C in rev-vdW-DF2.", "rev-vdW-DF2": 323.0, "r²SCAN+rVV10": 323.0, "optB88-vdW": 323.0}, {"member": "Rh(C2H4)2Cp", "note": "None up to 923 K in RPBE. Perhaps lower in rev-vdW-DF2, r²SCAN+rVV10 and optB88-vdW. Its outcome depends on steps whose tops weren't found. The precursor's carbon has no sink in the model's main runs, so any that stays shuts the face, and limits the growth by assumption. A lack of deposition by the precursor alone, or a window's upper end, is therefore no sign that it's stable. In the other limit, if its carbon can also become graphite with no barrier, which may be too easy, the precursor alone first goes on depositing at 350 °C in rev-vdW-DF2.", "rev-vdW-DF2": 323.0, "r²SCAN+rVV10": 323.0, "optB88-vdW": 323.0}, {"member": "Rh(CH2CHCH2)(CO)2", "note": "Perhaps lower in rev-vdW-DF2, r²SCAN+rVV10, optB88-vdW and RPBE. Its outcome depends on steps whose tops weren't found. The precursor's carbon has no sink in the model's main runs, so any that stays shuts the face, and limits the growth by assumption. A lack of deposition by the precursor alone, or a window's upper end, is therefore no sign that it's stable.", "rev-vdW-DF2": 323.0, "r²SCAN+rVV10": 323.0, "optB88-vdW": 323.0, "RPBE": 323.0}, {"member": "Rh(CH2CHCH2)3", "note": "Perhaps lower in rev-vdW-DF2, r²SCAN+rVV10, optB88-vdW and RPBE. Its outcome depends on steps whose tops weren't found. As the precursor lands, a ligand already lets go of much of its hold on the metal, so its binding includes that, and its first barriers aren't those of the whole molecule. Whether a search finds such a form is partly chance, and can make similar precursors' binding differ by over 2 eV. The precursor's carbon has no sink in the model's main runs, so any that stays shuts the face, and limits the growth by assumption. A lack of deposition by the precursor alone, or a window's upper end, is therefore no sign that it's stable.", "rev-vdW-DF2": 323.0, "r²SCAN+rVV10": 323.0, "optB88-vdW": 323.0, "RPBE": 323.0}, {"member": "Rh(CH2CHCHCH2)Cp", "note": "Perhaps lower in rev-vdW-DF2, r²SCAN+rVV10, optB88-vdW and RPBE. Its outcome depends on steps whose tops weren't found. As the precursor lands, a ligand already lets go of much of its hold on the metal, so its binding includes that, and its first barriers aren't those of the whole molecule. Whether a search finds such a form is partly chance, and can make similar precursors' binding differ by over 2 eV. The precursor's carbon has no sink in the model's main runs, so any that stays shuts the face, and limits the growth by assumption. A lack of deposition by the precursor alone, or a window's upper end, is therefore no sign that it's stable. In the other limit, if its carbon can also become graphite with no barrier, which may be too easy, the precursor alone first goes on depositing at 450 °C in rev-vdW-DF2.", "rev-vdW-DF2": 323.0, "r²SCAN+rVV10": 323.0, "optB88-vdW": 323.0, "RPBE": 323.0}, {"member": "Rh(EtCp)(CO)2", "note": "Perhaps lower in rev-vdW-DF2, r²SCAN+rVV10, optB88-vdW and RPBE. The precursor's carbon has no sink in the model's main runs, so any that stays shuts the face, and limits the growth by assumption. A lack of deposition by the precursor alone, or a window's upper end, is therefore no sign that it's stable. In the other limit, if its carbon can also become graphite with no barrier, which may be too easy, the precursor alone first goes on depositing at 325 °C in rev-vdW-DF2.", "rev-vdW-DF2": 323.0, "r²SCAN+rVV10": 323.0, "optB88-vdW": 323.0, "RPBE": 323.0}, {"member": "Rh(EtCp)(chd)", "note": "None up to 923 K in RPBE. Perhaps lower in rev-vdW-DF2, r²SCAN+rVV10 and optB88-vdW. Its outcome depends on steps whose tops weren't found. The precursor's carbon has no sink in the model's main runs, so any that stays shuts the face, and limits the growth by assumption. A lack of deposition by the precursor alone, or a window's upper end, is therefore no sign that it's stable. In the other limit, if its carbon can also become graphite with no barrier, which may be too easy, the precursor alone first goes on depositing at 325 °C in rev-vdW-DF2.", "rev-vdW-DF2": 323.0, "r²SCAN+rVV10": 323.0, "optB88-vdW": 323.0}, {"member": "Rh(EtCp)(cod)", "note": "None up to 923 K in RPBE. Perhaps lower in rev-vdW-DF2, r²SCAN+rVV10 and optB88-vdW. The precursor's carbon has no sink in the model's main runs, so any that stays shuts the face, and limits the growth by assumption. A lack of deposition by the precursor alone, or a window's upper end, is therefore no sign that it's stable. In the other limit, if its carbon can also become graphite with no barrier, which may be too easy, the precursor alone first goes on depositing at 325 °C in rev-vdW-DF2.", "rev-vdW-DF2": 323.0, "r²SCAN+rVV10": 323.0, "optB88-vdW": 323.0}, {"member": "Rh(Me-amd)(CO)2", "note": "Perhaps lower in rev-vdW-DF2, r²SCAN+rVV10, optB88-vdW and RPBE. Its outcome depends on steps whose tops weren't found. At 300 to 350 °C in RPBE the deposit rises in step with the precursor's dose, though the precursor alone deposits almost nothing. That run has only the shared steps, and may crowd the precursor's own O, N or Si differently, so either result may be false. The precursor's carbon has no sink in the model's main runs, so any that stays shuts the face, and limits the growth by assumption. A lack of deposition by the precursor alone, or a window's upper end, is therefore no sign that it's stable. In the other limit, if its carbon can also become graphite with no barrier, which may be too easy, the precursor alone first goes on depositing at 275 °C in rev-vdW-DF2.", "rev-vdW-DF2": 323.0, "r²SCAN+rVV10": 323.0, "optB88-vdW": 323.0, "RPBE": 323.0}, {"member": "Rh(MeCp)(chd)", "note": "None up to 923 K in RPBE. Perhaps lower in rev-vdW-DF2, r²SCAN+rVV10 and optB88-vdW. The precursor's carbon has no sink in the model's main runs, so any that stays shuts the face, and limits the growth by assumption. A lack of deposition by the precursor alone, or a window's upper end, is therefore no sign that it's stable. In the other limit, if its carbon can also become graphite with no barrier, which may be too easy, the precursor alone first goes on depositing at 375 °C in rev-vdW-DF2.", "rev-vdW-DF2": 323.0, "r²SCAN+rVV10": 323.0, "optB88-vdW": 323.0}, {"member": "Rh(acac)(CO)2", "note": "Perhaps lower in rev-vdW-DF2, r²SCAN+rVV10, optB88-vdW and RPBE. The precursor's carbon has no sink in the model's main runs, so any that stays shuts the face, and limits the growth by assumption. A lack of deposition by the precursor alone, or a window's upper end, is therefore no sign that it's stable. In the other limit, if its carbon can also become graphite with no barrier, which may be too easy, the precursor alone first goes on depositing at 150 °C in rev-vdW-DF2. Near or below the simulated amounts of CHC*, DFT's layers rebuild the face or react, so their saturation is unsure, and a real face may go on reacting.", "rev-vdW-DF2": 323.0, "r²SCAN+rVV10": 323.0, "optB88-vdW": 323.0, "RPBE": 323.0}, {"member": "Rh(acac)(cod)", "note": "None up to 923 K in RPBE. Perhaps lower in rev-vdW-DF2, r²SCAN+rVV10 and optB88-vdW. The precursor's carbon has no sink in the model's main runs, so any that stays shuts the face, and limits the growth by assumption. A lack of deposition by the precursor alone, or a window's upper end, is therefore no sign that it's stable. In the other limit, if its carbon can also become graphite with no barrier, which may be too easy, the precursor alone first goes on depositing at 375 °C in rev-vdW-DF2.", "rev-vdW-DF2": 323.0, "r²SCAN+rVV10": 323.0, "optB88-vdW": 323.0}, {"member": "Rh(acac)3", "note": "None up to 923 K in RPBE. Perhaps lower in rev-vdW-DF2, r²SCAN+rVV10 and optB88-vdW. The precursor's carbon has no sink in the model's main runs, so any that stays shuts the face, and limits the growth by assumption. A lack of deposition by the precursor alone, or a window's upper end, is therefore no sign that it's stable.", "rev-vdW-DF2": 323.0, "r²SCAN+rVV10": 323.0, "optB88-vdW": 323.0}, {"member": "Rh(cod)Cp", "note": "None up to 923 K in RPBE. Perhaps lower in rev-vdW-DF2, r²SCAN+rVV10 and optB88-vdW. Its outcome depends on steps whose tops weren't found. The precursor's carbon has no sink in the model's main runs, so any that stays shuts the face, and limits the growth by assumption. A lack of deposition by the precursor alone, or a window's upper end, is therefore no sign that it's stable. In the other limit, if its carbon can also become graphite with no barrier, which may be too easy, the precursor alone first goes on depositing at 375 °C in rev-vdW-DF2.", "rev-vdW-DF2": 323.0, "r²SCAN+rVV10": 323.0, "optB88-vdW": 323.0}, {"member": "Rh(hfac)(CO)2", "note": "Perhaps lower in rev-vdW-DF2 and optB88-vdW. Its outcome depends on steps whose tops weren't found. The precursor's carbon has no sink in the model's main runs, so any that stays shuts the face, and limits the growth by assumption. A lack of deposition by the precursor alone, or a window's upper end, is therefore no sign that it's stable. In the other limit, if its carbon can also become graphite with no barrier, which may be too easy, the precursor alone still stops up to 650 °C in rev-vdW-DF2. Other residues, or fragments that don't reach bare C, can still shut the face, so that is no sign of stability either.", "rev-vdW-DF2": 323.0, "r²SCAN+rVV10": 348.0, "optB88-vdW": 323.0, "RPBE": 498.0}, {"member": "RhCp(CO)2", "note": "Its outcome depends on steps whose tops weren't found. The precursor's carbon has no sink in the model's main runs, so any that stays shuts the face, and limits the growth by assumption. A lack of deposition by the precursor alone, or a window's upper end, is therefore no sign that it's stable. In the other limit, if its carbon can also become graphite with no barrier, which may be too easy, the precursor alone first goes on depositing at 400 °C in rev-vdW-DF2.", "rev-vdW-DF2": 348.0, "r²SCAN+rVV10": 348.0}, {"member": "RhH(CO)4", "note": "None up to 923 K in rev-vdW-DF2, r²SCAN+rVV10, optB88-vdW and RPBE. The precursor's carbon has no sink in the model's main runs, so any that stays shuts the face, and limits the growth by assumption. A lack of deposition by the precursor alone, or a window's upper end, is therefore no sign that it's stable. In the other limit, if its carbon can also become graphite with no barrier, which may be too easy, the precursor alone first goes on depositing at 75 °C in rev-vdW-DF2."}, {"member": "[RhCl(CO)2]2", "note": "None up to 923 K in rev-vdW-DF2, r²SCAN+rVV10, optB88-vdW and RPBE. The precursor's carbon has no sink in the model's main runs, so any that stays shuts the face, and limits the growth by assumption. A lack of deposition by the precursor alone, or a window's upper end, is therefore no sign that it's stable. RhCl3 (which is assumed to be as volatile as RhI3) leaves as fast as its vapour pressure in the model allows at 475 to 650 °C in rev-vdW-DF2; 550 to 650 °C in r²SCAN+rVV10; 525 to 650 °C in optB88-vdW. That rate is an upper bound, and the pressure can be several powers of ten off, so any etching, onset or end of growth there is unsure."}]}, {"quantity": "the lowest temperature at which the precursor by itself goes on depositing if its carbon can also become graphite with no barrier, in K", "methods_and_checks": ["Our own mean-field simulations of thermal ALD on one face of the film, every 25 °C from 50 to 650 °C, with rate constants from plane-wave DFT: rev-vdW-DF2's structures and vibrations, and each functional's single points. The model has only the film's own surface and buries free carbon only where a quantity says so, so it can miss the decomposition that ends a real window. It assumes that by-products never return, so that an uphill cycle can run, that a dose of Si or B limits itself, and that just one layer of a compound film can react in a cycle, and mixes freely. It also assumes that H and a co-reactant's own species don't crowd the precursor's, though in DFT's layers they do. Many windows rest on that, so a note gives rev-vdW-DF2's value with shared crowding where it differs. Each cycle has its own list of steps, whose choice can change a carbon-bearing precursor's growth hundreds of times, and decide whether there is any. A full layer can jam, since a step's products need their whole size in it, which can give a false lack of growth. Growth counts as the film's where it's near its composition, the precursor doesn't go on depositing with its residues, and no one foreign solid stays favoured, with over one atom a nm² of its foreign elements on the face, through all the doses (in unlimited growth, the precursor's) of the last cycle, or of most of the last ones where they swing. One usually is after some dose, so a real film may be impure. Growth doesn't count as self-limited where a longer dose of the precursor, or of a co-reactant with Al or Zn, was found to raise the deposit steeply, to several layers. All four functionals put every checked deposition from a halide, a carbonyl or RuO4 too far uphill, by about half of its enthalpy's mean size, so a lack of growth, or etching, may be false even where they agree. This model missed our pass mark against published processes (70% of each outcome right, and temperatures within 50 K, better than guessing their median and 75% in order). So did an earlier version, whose cases guided its changes. It ran at its own doses, on flat faces, and is fitted to no case, but wasn't built blind to any. Growth counted, self-limited or not, at any temperature that the paper tried, unless one foreign solid stayed favoured. The figures are rev-vdW-DF2's. Its new cases are too few for a pass. Of 6 processes that grew the metal, it grew it in 3, but all of those are just old cases with one more dose. In 6 that grew an oxide or a nitride, it grew no metal, but nothing else either. For 7 precursors, its temperatures of decomposition were a mean 219 K from the published ones (42% of the absolute temperature; +162 K with its sign), or 120 K (23%; +40 K) if their carbon can become graphite, against 85 K for guessing their median. Many of the published ones are only upper bounds, and one is disputed. On the old cases, which are no test of the changes, it grew the metal in 19 of the 24 that did (RPBE in 4, and rev-vdW-DF2 in 2 if every adsorbate crowds every other), and wrongly in 3 of the 11 that didn't. It was off by 78 K (16%; +58 K) in 18 lowest reported temperatures of growth, against 47 K for guessing, and by 267 K (50%; +255 K) in 8 of decomposition, or 126 K (24%; +37 K) with graphite, against 86 K. Temperatures outside 50 to 650 °C count as those ends, and without graphite 9 of the 15 precursors didn't decompose below 650 °C. Most of the processes that grew the metal burn the ligands of Ru, Rh or Ir, and none confirms the model's growth from a chloride, or of a silicide or an aluminide. The model also missed our pass mark on published processes for Co, Cu, Ni, Pt, W and four nitrides, with no silicide or aluminide among them. They were listed beforehand, but the model was then changed after runs on closely related cycles, and a few weren't calculated. In rev-vdW-DF2 it grew the metal in 13 of 15 that did (7 if every adsorbate crowds every other, and 4 in RPBE), though two of those were only a Cu precursor's own decomposition. The count stayed at 13 until more of nitrogen's steps were added, which made it 14, but that came after these results had been seen, so the gain is no test. It grew the metal in just 2 of 12 more that had been set aside as poorer tests. It grew a conducting nitride in 2 of 10 that did, and only from 450 °C. Of 28 that gave an oxide, another nitride or nothing, it wrongly grew the conductor in 11 (4 with that crowding), and nothing in 14. With O₂ or O₃ as the only co-reactant, all 12 processes of Co, Cu, Ni and W really gave oxides, but it gave the metal in 7. It was off by a mean 122 K (23% of the absolute temperature; +89 K with its sign) in 11 lowest reported temperatures of growth, most of all on the nitrides, against 79 K for guessing their median. In 11 temperatures of decomposition, many only bounds and none on Cu or Ni, it was off by 264 K (51%; +264 K), or 135 K (26%; +84 K) with graphite, against 66 K. Those figures count as 650 °C the 2 that didn't grow below that, and the 7 that didn't decompose (1 with graphite)."], "members": [{"member": "Rh(C2H4)2(acac)", "note": "No temperature can be given in RPBE. The precursor's carbon has no sink in the model's main runs, so any that stays shuts the face, and limits the growth by assumption. A lack of deposition by the precursor alone, or a window's upper end, is therefore no sign that it's stable. In the other limit, if its carbon can also become graphite with no barrier, which may be too easy, the precursor alone first goes on depositing at 150 °C in rev-vdW-DF2.", "rev-vdW-DF2": 423.0, "r²SCAN+rVV10": 448.0, "optB88-vdW": 423.0}, {"member": "Rh(C2H4)2Cp", "note": "No temperature can be given in RPBE. Its outcome depends on steps whose tops weren't found. The precursor's carbon has no sink in the model's main runs, so any that stays shuts the face, and limits the growth by assumption. A lack of deposition by the precursor alone, or a window's upper end, is therefore no sign that it's stable. In the other limit, if its carbon can also become graphite with no barrier, which may be too easy, the precursor alone first goes on depositing at 350 °C in rev-vdW-DF2.", "rev-vdW-DF2": 623.0, "r²SCAN+rVV10": 648.0, "optB88-vdW": 648.0}, {"member": "Rh(CH2CHCH2)(CO)2", "note": "Its outcome depends on steps whose tops weren't found. The precursor's carbon has no sink in the model's main runs, so any that stays shuts the face, and limits the growth by assumption. A lack of deposition by the precursor alone, or a window's upper end, is therefore no sign that it's stable.", "rev-vdW-DF2": 473.0, "r²SCAN+rVV10": 498.0, "optB88-vdW": 448.0, "RPBE": 448.0}, {"member": "Rh(CH2CHCH2)3", "note": "Its outcome depends on steps whose tops weren't found. As the precursor lands, a ligand already lets go of much of its hold on the metal, so its binding includes that, and its first barriers aren't those of the whole molecule. Whether a search finds such a form is partly chance, and can make similar precursors' binding differ by over 2 eV. The precursor's carbon has no sink in the model's main runs, so any that stays shuts the face, and limits the growth by assumption. A lack of deposition by the precursor alone, or a window's upper end, is therefore no sign that it's stable.", "rev-vdW-DF2": 448.0, "r²SCAN+rVV10": 473.0, "optB88-vdW": 448.0, "RPBE": 423.0}, {"member": "Rh(CH2CHCHCH2)Cp", "note": "Its outcome depends on steps whose tops weren't found. As the precursor lands, a ligand already lets go of much of its hold on the metal, so its binding includes that, and its first barriers aren't those of the whole molecule. Whether a search finds such a form is partly chance, and can make similar precursors' binding differ by over 2 eV. The precursor's carbon has no sink in the model's main runs, so any that stays shuts the face, and limits the growth by assumption. A lack of deposition by the precursor alone, or a window's upper end, is therefore no sign that it's stable. In the other limit, if its carbon can also become graphite with no barrier, which may be too easy, the precursor alone first goes on depositing at 450 °C in rev-vdW-DF2.", "rev-vdW-DF2": 723.0, "r²SCAN+rVV10": 773.0, "optB88-vdW": 723.0, "RPBE": 648.0}, {"member": "Rh(EtCp)(CO)2", "note": "With shared crowding, 498 K. The precursor's carbon has no sink in the model's main runs, so any that stays shuts the face, and limits the growth by assumption. A lack of deposition by the precursor alone, or a window's upper end, is therefore no sign that it's stable. In the other limit, if its carbon can also become graphite with no barrier, which may be too easy, the precursor alone first goes on depositing at 325 °C in rev-vdW-DF2.", "rev-vdW-DF2": 598.0, "r²SCAN+rVV10": 648.0, "optB88-vdW": 498.0, "RPBE": 348.0}, {"member": "Rh(EtCp)(chd)", "note": "No temperature can be given in RPBE. Its outcome depends on steps whose tops weren't found. The precursor's carbon has no sink in the model's main runs, so any that stays shuts the face, and limits the growth by assumption. A lack of deposition by the precursor alone, or a window's upper end, is therefore no sign that it's stable. In the other limit, if its carbon can also become graphite with no barrier, which may be too easy, the precursor alone first goes on depositing at 325 °C in rev-vdW-DF2.", "rev-vdW-DF2": 598.0, "r²SCAN+rVV10": 623.0, "optB88-vdW": 598.0}, {"member": "Rh(EtCp)(cod)", "note": "No temperature can be given in RPBE. The precursor's carbon has no sink in the model's main runs, so any that stays shuts the face, and limits the growth by assumption. A lack of deposition by the precursor alone, or a window's upper end, is therefore no sign that it's stable. In the other limit, if its carbon can also become graphite with no barrier, which may be too easy, the precursor alone first goes on depositing at 325 °C in rev-vdW-DF2.", "rev-vdW-DF2": 598.0, "r²SCAN+rVV10": 623.0, "optB88-vdW": 623.0}, {"member": "Rh(Me-amd)(CO)2", "note": "Its outcome depends on steps whose tops weren't found. At 300 to 350 °C in RPBE the deposit rises in step with the precursor's dose, though the precursor alone deposits almost nothing. That run has only the shared steps, and may crowd the precursor's own O, N or Si differently, so either result may be false. The precursor's carbon has no sink in the model's main runs, so any that stays shuts the face, and limits the growth by assumption. A lack of deposition by the precursor alone, or a window's upper end, is therefore no sign that it's stable. In the other limit, if its carbon can also become graphite with no barrier, which may be too easy, the precursor alone first goes on depositing at 275 °C in rev-vdW-DF2.", "rev-vdW-DF2": 548.0, "r²SCAN+rVV10": 573.0, "optB88-vdW": 548.0}, {"member": "Rh(MeCp)(chd)", "note": "No temperature can be given in RPBE. The precursor's carbon has no sink in the model's main runs, so any that stays shuts the face, and limits the growth by assumption. A lack of deposition by the precursor alone, or a window's upper end, is therefore no sign that it's stable. In the other limit, if its carbon can also become graphite with no barrier, which may be too easy, the precursor alone first goes on depositing at 375 °C in rev-vdW-DF2.", "rev-vdW-DF2": 648.0, "r²SCAN+rVV10": 673.0, "optB88-vdW": 648.0}, {"member": "Rh(acac)(CO)2", "note": "The precursor's carbon has no sink in the model's main runs, so any that stays shuts the face, and limits the growth by assumption. A lack of deposition by the precursor alone, or a window's upper end, is therefore no sign that it's stable. In the other limit, if its carbon can also become graphite with no barrier, which may be too easy, the precursor alone first goes on depositing at 150 °C in rev-vdW-DF2. Near or below the simulated amounts of CHC*, DFT's layers rebuild the face or react, so their saturation is unsure, and a real face may go on reacting.", "rev-vdW-DF2": 423.0, "r²SCAN+rVV10": 448.0, "optB88-vdW": 423.0, "RPBE": 423.0}, {"member": "Rh(acac)(cod)", "note": "No temperature can be given in RPBE. The precursor's carbon has no sink in the model's main runs, so any that stays shuts the face, and limits the growth by assumption. A lack of deposition by the precursor alone, or a window's upper end, is therefore no sign that it's stable. In the other limit, if its carbon can also become graphite with no barrier, which may be too easy, the precursor alone first goes on depositing at 375 °C in rev-vdW-DF2.", "rev-vdW-DF2": 648.0, "r²SCAN+rVV10": 673.0, "optB88-vdW": 723.0}, {"member": "Rh(acac)3", "note": "No temperature can be given in RPBE. The precursor's carbon has no sink in the model's main runs, so any that stays shuts the face, and limits the growth by assumption. A lack of deposition by the precursor alone, or a window's upper end, is therefore no sign that it's stable.", "rev-vdW-DF2": 498.0, "r²SCAN+rVV10": 498.0, "optB88-vdW": 473.0}, {"member": "Rh(cod)Cp", "note": "No temperature can be given in RPBE. Its outcome depends on steps whose tops weren't found. The precursor's carbon has no sink in the model's main runs, so any that stays shuts the face, and limits the growth by assumption. A lack of deposition by the precursor alone, or a window's upper end, is therefore no sign that it's stable. In the other limit, if its carbon can also become graphite with no barrier, which may be too easy, the precursor alone first goes on depositing at 375 °C in rev-vdW-DF2.", "rev-vdW-DF2": 648.0, "r²SCAN+rVV10": 673.0, "optB88-vdW": 673.0}, {"member": "Rh(hfac)(CO)2", "note": "No temperature can be given in rev-vdW-DF2, r²SCAN+rVV10, optB88-vdW and RPBE. Its outcome depends on steps whose tops weren't found. The precursor's carbon has no sink in the model's main runs, so any that stays shuts the face, and limits the growth by assumption. A lack of deposition by the precursor alone, or a window's upper end, is therefore no sign that it's stable. In the other limit, if its carbon can also become graphite with no barrier, which may be too easy, the precursor alone still stops up to 650 °C in rev-vdW-DF2. Other residues, or fragments that don't reach bare C, can still shut the face, so that is no sign of stability either."}, {"member": "RhCp(CO)2", "note": "Its outcome depends on steps whose tops weren't found. The precursor's carbon has no sink in the model's main runs, so any that stays shuts the face, and limits the growth by assumption. A lack of deposition by the precursor alone, or a window's upper end, is therefore no sign that it's stable. In the other limit, if its carbon can also become graphite with no barrier, which may be too easy, the precursor alone first goes on depositing at 400 °C in rev-vdW-DF2.", "rev-vdW-DF2": 673.0, "r²SCAN+rVV10": 673.0, "optB88-vdW": 673.0, "RPBE": 598.0}, {"member": "RhH(CO)4", "note": "Perhaps lower in optB88-vdW and RPBE. The precursor's carbon has no sink in the model's main runs, so any that stays shuts the face, and limits the growth by assumption. A lack of deposition by the precursor alone, or a window's upper end, is therefore no sign that it's stable. In the other limit, if its carbon can also become graphite with no barrier, which may be too easy, the precursor alone first goes on depositing at 75 °C in rev-vdW-DF2.", "rev-vdW-DF2": 348.0, "optB88-vdW": 323.0, "RPBE": 323.0}, {"member": "[RhCl(CO)2]2", "note": "The precursor's carbon has no sink in the model's main runs, so any that stays shuts the face, and limits the growth by assumption. A lack of deposition by the precursor alone, or a window's upper end, is therefore no sign that it's stable. RhCl3 (which is assumed to be as volatile as RhI3) leaves as fast as its vapour pressure in the model allows at 475 to 650 °C in rev-vdW-DF2; 550 to 650 °C in r²SCAN+rVV10; 525 to 650 °C in optB88-vdW. That rate is an upper bound, and the pressure can be several powers of ten off, so any etching, onset or end of growth there is unsure.", "rev-vdW-DF2": 523.0, "r²SCAN+rVV10": 573.0, "optB88-vdW": 523.0, "RPBE": 423.0}]}, {"quantity": "the width of the film's window of self-limited growth up to 400 °C, in K (25 for each temperature in it)", "methods_and_checks": ["Our own mean-field simulations of thermal ALD on one face of the film, every 25 °C from 50 to 650 °C, with rate constants from plane-wave DFT: rev-vdW-DF2's structures and vibrations, and each functional's single points. The model has only the film's own surface and buries free carbon only where a quantity says so, so it can miss the decomposition that ends a real window. It assumes that by-products never return, so that an uphill cycle can run, that a dose of Si or B limits itself, and that just one layer of a compound film can react in a cycle, and mixes freely. It also assumes that H and a co-reactant's own species don't crowd the precursor's, though in DFT's layers they do. Many windows rest on that, so a note gives rev-vdW-DF2's value with shared crowding where it differs. Each cycle has its own list of steps, whose choice can change a carbon-bearing precursor's growth hundreds of times, and decide whether there is any. A full layer can jam, since a step's products need their whole size in it, which can give a false lack of growth. Growth counts as the film's where it's near its composition, the precursor doesn't go on depositing with its residues, and no one foreign solid stays favoured, with over one atom a nm² of its foreign elements on the face, through all the doses (in unlimited growth, the precursor's) of the last cycle, or of most of the last ones where they swing. One usually is after some dose, so a real film may be impure. Growth doesn't count as self-limited where a longer dose of the precursor, or of a co-reactant with Al or Zn, was found to raise the deposit steeply, to several layers. All four functionals put every checked deposition from a halide, a carbonyl or RuO4 too far uphill, by about half of its enthalpy's mean size, so a lack of growth, or etching, may be false even where they agree. This model missed our pass mark against published processes (70% of each outcome right, and temperatures within 50 K, better than guessing their median and 75% in order). So did an earlier version, whose cases guided its changes. It ran at its own doses, on flat faces, and is fitted to no case, but wasn't built blind to any. Growth counted, self-limited or not, at any temperature that the paper tried, unless one foreign solid stayed favoured. The figures are rev-vdW-DF2's. Its new cases are too few for a pass. Of 6 processes that grew the metal, it grew it in 3, but all of those are just old cases with one more dose. In 6 that grew an oxide or a nitride, it grew no metal, but nothing else either. For 7 precursors, its temperatures of decomposition were a mean 219 K from the published ones (42% of the absolute temperature; +162 K with its sign), or 120 K (23%; +40 K) if their carbon can become graphite, against 85 K for guessing their median. Many of the published ones are only upper bounds, and one is disputed. On the old cases, which are no test of the changes, it grew the metal in 19 of the 24 that did (RPBE in 4, and rev-vdW-DF2 in 2 if every adsorbate crowds every other), and wrongly in 3 of the 11 that didn't. It was off by 78 K (16%; +58 K) in 18 lowest reported temperatures of growth, against 47 K for guessing, and by 267 K (50%; +255 K) in 8 of decomposition, or 126 K (24%; +37 K) with graphite, against 86 K. Temperatures outside 50 to 650 °C count as those ends, and without graphite 9 of the 15 precursors didn't decompose below 650 °C. Most of the processes that grew the metal burn the ligands of Ru, Rh or Ir, and none confirms the model's growth from a chloride, or of a silicide or an aluminide. The model also missed our pass mark on published processes for Co, Cu, Ni, Pt, W and four nitrides, with no silicide or aluminide among them. They were listed beforehand, but the model was then changed after runs on closely related cycles, and a few weren't calculated. In rev-vdW-DF2 it grew the metal in 13 of 15 that did (7 if every adsorbate crowds every other, and 4 in RPBE), though two of those were only a Cu precursor's own decomposition. The count stayed at 13 until more of nitrogen's steps were added, which made it 14, but that came after these results had been seen, so the gain is no test. It grew the metal in just 2 of 12 more that had been set aside as poorer tests. It grew a conducting nitride in 2 of 10 that did, and only from 450 °C. Of 28 that gave an oxide, another nitride or nothing, it wrongly grew the conductor in 11 (4 with that crowding), and nothing in 14. With O₂ or O₃ as the only co-reactant, all 12 processes of Co, Cu, Ni and W really gave oxides, but it gave the metal in 7. It was off by a mean 122 K (23% of the absolute temperature; +89 K with its sign) in 11 lowest reported temperatures of growth, most of all on the nitrides, against 79 K for guessing their median. In 11 temperatures of decomposition, many only bounds and none on Cu or Ni, it was off by 264 K (51%; +264 K), or 135 K (26%; +84 K) with graphite, against 66 K. Those figures count as 650 °C the 2 that didn't grow below that, and the 7 that didn't decompose (1 with graphite)."], "members": [{"member": "Rh(C2H4)2(acac)", "note": "With shared crowding, 0 K. The precursor's own deposition leaves 0 K of rev-vdW-DF2's window if its carbon can also become graphite with no barrier. At 300 °C rev-vdW-DF2 favours solid C after Rh(C2H4)2(acac), by 1.03 eV an atom; and RhO2 after H2O2, by 0.09 eV an atom. The model keeps such atoms on top, for another dose to remove, so a real film may be less pure, or that solid. The precursor's carbon has no sink in the model's main runs, so any that stays shuts the face, and limits the growth by assumption. A lack of deposition by the precursor alone, or a window's upper end, is therefore no sign that it's stable. In the other limit, if its carbon can also become graphite with no barrier, which may be too easy, the precursor alone first goes on depositing at 150 °C in rev-vdW-DF2.", "r²SCAN+rVV10": 175.0, "optB88-vdW": 250.0, "RPBE": 0.0}, {"member": "Rh(C2H4)2Cp", "note": "With shared crowding, 0 K. At 300 °C rev-vdW-DF2 favours solid C after Rh(C2H4)2Cp, by 0.68 eV an atom; and RhO2 after H2O2, by 0.09 eV an atom. The model keeps such atoms on top, for another dose to remove, so a real film may be less pure, or that solid. Its outcome depends on steps whose tops weren't found. The precursor's carbon has no sink in the model's main runs, so any that stays shuts the face, and limits the growth by assumption. A lack of deposition by the precursor alone, or a window's upper end, is therefore no sign that it's stable. In the other limit, if its carbon can also become graphite with no barrier, which may be too easy, the precursor alone first goes on depositing at 350 °C in rev-vdW-DF2.", "r²SCAN+rVV10": 150.0, "RPBE": 0.0}, {"member": "Rh(CH2CHCH2)(CO)2", "note": "With shared crowding, 0 K. The precursor's own deposition leaves 0 K of rev-vdW-DF2's window if its carbon can also become graphite with no barrier. The model keeps such atoms on top, for another dose to remove, so a real film may be less pure, or that solid. Its outcome depends on steps whose tops weren't found. The precursor's carbon has no sink in the model's main runs, so any that stays shuts the face, and limits the growth by assumption. A lack of deposition by the precursor alone, or a window's upper end, is therefore no sign that it's stable.", "RPBE": 0.0}, {"member": "Rh(CH2CHCH2)3", "note": "With shared crowding, 0 K. The precursor's own deposition leaves 0 K of rev-vdW-DF2's window if its carbon can also become graphite with no barrier. At 300 °C rev-vdW-DF2 favours solid C after Rh(CH2CHCH2)3, by 1.15 eV an atom; and RhO2 after H2O2, by 0.09 eV an atom. The model keeps such atoms on top, for another dose to remove, so a real film may be less pure, or that solid. Its outcome depends on steps whose tops weren't found. As the precursor lands, a ligand already lets go of much of its hold on the metal, so its binding includes that, and its first barriers aren't those of the whole molecule. Whether a search finds such a form is partly chance, and can make similar precursors' binding differ by over 2 eV. The precursor's carbon has no sink in the model's main runs, so any that stays shuts the face, and limits the growth by assumption. A lack of deposition by the precursor alone, or a window's upper end, is therefore no sign that it's stable.", "r²SCAN+rVV10": 175.0, "optB88-vdW": 125.0, "RPBE": 150.0}, {"member": "Rh(CH2CHCHCH2)Cp", "note": "With shared crowding, 0 K. At 300 °C rev-vdW-DF2 favours solid C after Rh(CH2CHCHCH2)Cp, by 0.91 eV an atom; and RhO2 after H2O2, by 0.09 eV an atom. The model keeps such atoms on top, for another dose to remove, so a real film may be less pure, or that solid. Its outcome depends on steps whose tops weren't found. As the precursor lands, a ligand already lets go of much of its hold on the metal, so its binding includes that, and its first barriers aren't those of the whole molecule. Whether a search finds such a form is partly chance, and can make similar precursors' binding differ by over 2 eV. The precursor's carbon has no sink in the model's main runs, so any that stays shuts the face, and limits the growth by assumption. A lack of deposition by the precursor alone, or a window's upper end, is therefore no sign that it's stable. In the other limit, if its carbon can also become graphite with no barrier, which may be too easy, the precursor alone first goes on depositing at 450 °C in rev-vdW-DF2.", "r²SCAN+rVV10": 175.0, "optB88-vdW": 200.0, "RPBE": 125.0}, {"member": "Rh(EtCp)(CO)2", "note": "With shared crowding, 0 K. At 325 °C rev-vdW-DF2 favours solid C after Rh(EtCp)(CO)2, by 0.84 eV an atom; and RhO2 after H2O2, by 0.10 eV an atom. The model keeps such atoms on top, for another dose to remove, so a real film may be less pure, or that solid. The precursor's carbon has no sink in the model's main runs, so any that stays shuts the face, and limits the growth by assumption. A lack of deposition by the precursor alone, or a window's upper end, is therefore no sign that it's stable. In the other limit, if its carbon can also become graphite with no barrier, which may be too easy, the precursor alone first goes on depositing at 325 °C in rev-vdW-DF2. Such swings need the model's uniform layer, and may not be real.", "r²SCAN+rVV10": 150.0, "RPBE": 0.0}, {"member": "Rh(EtCp)(chd)", "note": "With shared crowding, 0 K. At 300 °C rev-vdW-DF2 favours solid C after Rh(EtCp)(chd), by 0.72 eV an atom; and RhO2 after H2O2, by 0.09 eV an atom. The model keeps such atoms on top, for another dose to remove, so a real film may be less pure, or that solid. Its outcome depends on steps whose tops weren't found. The precursor's carbon has no sink in the model's main runs, so any that stays shuts the face, and limits the growth by assumption. A lack of deposition by the precursor alone, or a window's upper end, is therefore no sign that it's stable. In the other limit, if its carbon can also become graphite with no barrier, which may be too easy, the precursor alone first goes on depositing at 325 °C in rev-vdW-DF2.", "r²SCAN+rVV10": 150.0, "RPBE": 0.0}, {"member": "Rh(EtCp)(cod)", "note": "With shared crowding, 0 K. At 325 °C rev-vdW-DF2 favours solid C after Rh(EtCp)(cod), by 0.75 eV an atom; and RhO2 after H2O2, by 0.10 eV an atom. The model keeps such atoms on top, for another dose to remove, so a real film may be less pure, or that solid. The precursor's carbon has no sink in the model's main runs, so any that stays shuts the face, and limits the growth by assumption. A lack of deposition by the precursor alone, or a window's upper end, is therefore no sign that it's stable. In the other limit, if its carbon can also become graphite with no barrier, which may be too easy, the precursor alone first goes on depositing at 325 °C in rev-vdW-DF2. Such swings need the model's uniform layer, and may not be real.", "r²SCAN+rVV10": 150.0, "optB88-vdW": 200.0, "RPBE": 0.0}, {"member": "Rh(Me-amd)(CO)2", "note": "With shared crowding, 0 K. The model keeps such atoms on top, for another dose to remove, so a real film may be less pure, or that solid. Its outcome depends on steps whose tops weren't found. At 300 to 350 °C in RPBE the deposit rises in step with the precursor's dose, though the precursor alone deposits almost nothing. That run has only the shared steps, and may crowd the precursor's own O, N or Si differently, so either result may be false. The precursor's carbon has no sink in the model's main runs, so any that stays shuts the face, and limits the growth by assumption. A lack of deposition by the precursor alone, or a window's upper end, is therefore no sign that it's stable. In the other limit, if its carbon can also become graphite with no barrier, which may be too easy, the precursor alone first goes on depositing at 275 °C in rev-vdW-DF2. Only thresholds tell the two apart, so it may still rise in step with the dose.", "optB88-vdW": 125.0}, {"member": "Rh(MeCp)(chd)", "note": "With shared crowding, 0 K. The precursor's own deposition leaves 150 K of rev-vdW-DF2's window if its carbon can also become graphite with no barrier. At 325 °C rev-vdW-DF2 favours solid C after Rh(MeCp)(chd), by 0.77 eV an atom; and RhO2 after H2O2, by 0.10 eV an atom. The model keeps such atoms on top, for another dose to remove, so a real film may be less pure, or that solid. The precursor's carbon has no sink in the model's main runs, so any that stays shuts the face, and limits the growth by assumption. A lack of deposition by the precursor alone, or a window's upper end, is therefore no sign that it's stable. In the other limit, if its carbon can also become graphite with no barrier, which may be too easy, the precursor alone first goes on depositing at 375 °C in rev-vdW-DF2. Such swings need the model's uniform layer, and may not be real.", "r²SCAN+rVV10": 150.0, "optB88-vdW": 200.0, "RPBE": 0.0}, {"member": "Rh(acac)(CO)2", "note": "With shared crowding, 0 K. The precursor's own deposition leaves 0 K of rev-vdW-DF2's window if its carbon can also become graphite with no barrier. The model keeps such atoms on top, for another dose to remove, so a real film may be less pure, or that solid. The precursor's carbon has no sink in the model's main runs, so any that stays shuts the face, and limits the growth by assumption. A lack of deposition by the precursor alone, or a window's upper end, is therefore no sign that it's stable. In the other limit, if its carbon can also become graphite with no barrier, which may be too easy, the precursor alone first goes on depositing at 150 °C in rev-vdW-DF2. Near or below the simulated amounts of CHC*, DFT's layers rebuild the face or react, so their saturation is unsure, and a real face may go on reacting.", "RPBE": 150.0}, {"member": "Rh(acac)(cod)", "note": "With shared crowding, 0 K. The precursor's own deposition leaves 150 K of rev-vdW-DF2's window if its carbon can also become graphite with no barrier. At 325 °C rev-vdW-DF2 favours solid C after Rh(acac)(cod), by 0.85 eV an atom; and RhO2 after H2O2, by 0.10 eV an atom. The model keeps such atoms on top, for another dose to remove, so a real film may be less pure, or that solid. The precursor's carbon has no sink in the model's main runs, so any that stays shuts the face, and limits the growth by assumption. A lack of deposition by the precursor alone, or a window's upper end, is therefore no sign that it's stable. In the other limit, if its carbon can also become graphite with no barrier, which may be too easy, the precursor alone first goes on depositing at 375 °C in rev-vdW-DF2. Such swings need the model's uniform layer, and may not be real.", "r²SCAN+rVV10": 150.0, "RPBE": 0.0}, {"member": "Rh(acac)3", "note": "With shared crowding, 0 K. The precursor's own deposition leaves 25 K of rev-vdW-DF2's window if its carbon can also become graphite with no barrier. At 300 °C rev-vdW-DF2 favours solid C after Rh(acac)3, by 0.92 eV an atom; and RhO2 after H2O2, by 0.09 eV an atom. The model keeps such atoms on top, for another dose to remove, so a real film may be less pure, or that solid. The precursor's carbon has no sink in the model's main runs, so any that stays shuts the face, and limits the growth by assumption. A lack of deposition by the precursor alone, or a window's upper end, is therefore no sign that it's stable.", "r²SCAN+rVV10": 175.0, "optB88-vdW": 250.0, "RPBE": 0.0}, {"member": "Rh(cod)Cp", "note": "With shared crowding, 0 K. The precursor's own deposition leaves 150 K of rev-vdW-DF2's window if its carbon can also become graphite with no barrier. At 325 °C rev-vdW-DF2 favours solid C after Rh(cod)Cp, by 0.73 eV an atom; and RhO2 after H2O2, by 0.10 eV an atom. The model keeps such atoms on top, for another dose to remove, so a real film may be less pure, or that solid. Its outcome depends on steps whose tops weren't found. The precursor's carbon has no sink in the model's main runs, so any that stays shuts the face, and limits the growth by assumption. A lack of deposition by the precursor alone, or a window's upper end, is therefore no sign that it's stable. In the other limit, if its carbon can also become graphite with no barrier, which may be too easy, the precursor alone first goes on depositing at 375 °C in rev-vdW-DF2. Such swings need the model's uniform layer, and may not be real.", "r²SCAN+rVV10": 150.0, "optB88-vdW": 200.0, "RPBE": 0.0}, {"member": "Rh(hfac)(CO)2", "note": "With shared crowding, 0 K. At 325 °C rev-vdW-DF2 favours solid C after Rh(hfac)(CO)2, by 0.30 eV an atom; and RhO2 after H2O2, by 0.10 eV an atom. The model keeps such atoms on top, for another dose to remove, so a real film may be less pure, or that solid. Its outcome depends on steps whose tops weren't found. The precursor's carbon has no sink in the model's main runs, so any that stays shuts the face, and limits the growth by assumption. A lack of deposition by the precursor alone, or a window's upper end, is therefore no sign that it's stable. In the other limit, if its carbon can also become graphite with no barrier, which may be too easy, the precursor alone still stops up to 650 °C in rev-vdW-DF2. Other residues, or fragments that don't reach bare C, can still shut the face, so that is no sign of stability either. ", "r²SCAN+rVV10": 175.0, "RPBE": 175.0}, {"member": "RhCp(CO)2", "note": "With shared crowding, 0 K. At 300 °C rev-vdW-DF2 favours solid C after RhCp(CO)2, by 0.87 eV an atom; and RhO2 after H2O2, by 0.09 eV an atom. The model keeps such atoms on top, for another dose to remove, so a real film may be less pure, or that solid. Its outcome depends on steps whose tops weren't found. The precursor's carbon has no sink in the model's main runs, so any that stays shuts the face, and limits the growth by assumption. A lack of deposition by the precursor alone, or a window's upper end, is therefore no sign that it's stable. In the other limit, if its carbon can also become graphite with no barrier, which may be too easy, the precursor alone first goes on depositing at 400 °C in rev-vdW-DF2.", "r²SCAN+rVV10": 150.0, "RPBE": 125.0}, {"member": "RhH(CO)4", "note": "With shared crowding, 0 K. At 75 °C rev-vdW-DF2 favours solid RhO2 after H2O2, by 0.10 eV an atom. The model keeps such atoms on top, for another dose to remove, so a real film may be less pure, or that solid. The precursor's carbon has no sink in the model's main runs, so any that stays shuts the face, and limits the growth by assumption. A lack of deposition by the precursor alone, or a window's upper end, is therefore no sign that it's stable. In the other limit, if its carbon can also become graphite with no barrier, which may be too easy, the precursor alone first goes on depositing at 75 °C in rev-vdW-DF2.", "RPBE": 0.0}, {"member": "RhH(PF3)4", "note": "Growth counts as self-limited at 275 to 300 °C in r²SCAN+rVV10, though it's unlimited at a lower temperature. Only thresholds tell the two apart, so it may still rise in step with the dose. At 275 to 300 °C in r²SCAN+rVV10 the cycles don't settle, but swing, and their mean is given. Such swings need the model's uniform layer, and may not be real.", "r²SCAN+rVV10": 0.0, "optB88-vdW": 0.0, "RPBE": 0.0}, {"member": "[RhCl(CO)2]2", "note": "With shared crowding, 0 K. The model keeps such atoms on top, for another dose to remove, so a real film may be less pure, or that solid. The precursor's carbon has no sink in the model's main runs, so any that stays shuts the face, and limits the growth by assumption. A lack of deposition by the precursor alone, or a window's upper end, is therefore no sign that it's stable. RhCl3 (which is assumed to be as volatile as RhI3) leaves as fast as its vapour pressure in the model allows at 475 to 650 °C in rev-vdW-DF2; 550 to 650 °C in r²SCAN+rVV10; 525 to 650 °C in optB88-vdW. That rate is an upper bound, and the pressure can be several powers of ten off, so any etching, onset or end of growth there is unsure.", "optB88-vdW": 125.0, "RPBE": 0.0}, {"member": "[RhCl(PF3)2]2", "note": "RhCl3 (which is assumed to be as volatile as RhI3) leaves as fast as its vapour pressure in the model allows at 550 to 625 °C in r²SCAN+rVV10; 525 °C in optB88-vdW. That rate is an upper bound, and the pressure can be several powers of ten off, so any etching, onset or end of growth there is unsure. Such swings need the model's uniform layer, and may not be real.", "r²SCAN+rVV10": 275.0, "optB88-vdW": 0.0, "RPBE": 0.0}]}]}